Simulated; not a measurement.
{"material": "Pm-3m CuAu₃(100) on Pa-3 SrN₂O₆(100)", "family": "metals on semiconductors and insulators", "design": {"substrate": "SrN2O6", "film": "CuAu3", "fit": 1}, "method": "One abrupt interface between two stoichiometric slabs in vacuum, at 0 K, with the film strained to the substrate. Indices are on the axes of each space group's standard setting. Each crystal was relaxed beforehand in r²SCAN+rVV10 in VASP. The learned potential PET-MAD ranked its faces and endings, and with D3 chose the arrangement, and but for magnetic metals and some other magnets set the film's thinning and inner displacements and each slab's far face, which DFT holds as they are. r²SCAN+rVV10 in our DFT code (PAW, 480 eV, dipole correction) relaxed up to 6 Å on each side of the interface, and the same atoms of each slab alone, for up to three pairs of endings. The values are those of the pair with the highest work of separation less the cost of its two cuts, which is the potential's less what the bare slabs gain in DFT. Band edges are those of the unstrained bulk crystals in HSE06, plus any spin–orbit shift from r²SCAN in VASP, lined up by the atoms' potentials in each slab's middle, and followed to the interface along any field there.", "check_against_measurements": {"summary": "The barriers were compared with published measurements on 249 pairs, whatever face was measured and with a pair's two barriers related by its measured gap, and were 0.45 eV off for electrons and 0.53 for holes (root mean square), with the largest misses on wide gaps. Their differences between two substrates under one metal beat predicting none, though for electrons only narrowly without the gaps of over 5 eV, but those between two metals on one substrate didn't: they were 0.44 eV off against 0.38, though 70% of those measured at 0.2 eV or more had the right sign. The works were compared with those of 62 pairs, mostly from liquid drops on ceramics or glass and then raised by 28% (the median by which the solid metals' calculated surface energies exceed their liquids' measured surface tensions), and were 0.76 J/m² too high on average, most of all on nitrides, SiC and diamond, and their differences were worse than predicting none (1.04 against 0.54 J/m²). The dipole is unchecked. Where two metals' barriers were calculated to differ by 0.65 eV or more, the measured difference was typically a third of that, so a ranking of metals is the calculation's, and may not hold in real contacts. The 25 electron barriers that were calculated at 0.6 eV or less, with 1.5 eV or more for holes, were 0.5 eV too low on average. About a fifth of the library was added after this comparison: most of its magnets, ordered alloys and semimetals, every crystal of over 24 atoms, and those with Pr, Nd or a noble gas. Eleven electron barriers with those metals, seven of them Cr's, were then 0.77 eV off, or 0.43 without Cr on BN, which was 2.2 eV too low. Three more were stopped unfinished.", "properties": {"electron barrier": {"bar": "missed, with an error in a change of substrate of 0.63 eV, against a bar of 0.40 and 1.31 for predicting no change", "least_change_taken_as_resolved": "0.65 eV"}, "hole barrier": {"bar": "missed, with an error in a change of substrate of 0.80 eV, against a bar of 0.40 and 1.71 for predicting no change", "least_change_taken_as_resolved": "0.8 eV"}}, "failed": {"a barrier's change between two metals on one substrate": "an error of 0.44 eV, against a bar of 0.40 and 0.38 for predicting no change", "work of separation": "an error in a change of 1.04 J/m², against a bar of 0.45 and 0.54 for predicting no change"}}, "known_limit": "Against measurements of liquid metals on crystals with a gap, this method's works of separation did worse than predicting no change. They are those of ideal, clean faces, and can be many times the measured ones, above all on diamond, SiC and nitrides.", "warnings": ["Only those faces of SrN₂O₆ that have small cells were tried, so it may have one of lower energy.", "Nothing tests how far the two crystals would react in time, or whether this interface could be grown. Other faces, endings or oxygen contents can give very different values."], "caution": "Some of these results are doubtful; see the notes after them.", "substrate": {"formula": "SrN2O6", "space_group": "Pa-3", "lattice_lengths_A": [7.684, 7.684, 7.684], "face": "(100)", "cells_in_the_ending": 1, "outer_planes_before_relaxing": "O₄, N₂ at 0.5 Å, Sr₂O₂ at 1.7 Å, O₂ at 1.9 Å", "on_the_relaxed_bare_face": "each element's outermost atom lies at a depth of 0.0 Å for O, 0.6 Å for N and 1.9 Å for Sr", "hse06_gap_eV": 5.78, "r2scan_rvv10_gap_without_spin_orbit_coupling_eV": 4.31, "spin_orbit_coupling_included": true, "bare_ionisation_energy_eV": 9.64, "bare_electron_affinity_eV": 3.86}, "film": {"formula": "CuAu3", "space_group": "Pm-3m", "lattice_lengths_A": [3.999, 3.999, 3.999], "face": "(100)", "cells_in_the_ending": 1, "outer_planes_before_relaxing": "CuAu, Au₂ at 2.0 Å", "on_the_relaxed_bare_face": "each element's outermost atom lies at a depth of 0.0 Å for Au and 0.2 Å for Cu", "note": "The lattice lengths are the unstrained crystal's, and the bare levels the strained film's.", "bare_work_function_eV": 5.11}, "fit": "4 cells of CuAu₃(100) on 1 of SrN₂O₆(100), with [001] along [010], in 59.0 Å² and 138 atoms; the film is strained by −3.9% and −3.9% in the plane and +5.7% along its normal", "values": {"electron_barrier_eV": 1.14, "hole_barrier_eV": 4.64, "work_of_separation_J_per_m2": 0.47, "shortest_distance_across_A": 2.07, "interface_dipole_eV": 0.11}, "standard_errors": {}, "definitions": {"electron_barrier_eV": "The substrate's conduction edge less the Fermi level.", "hole_barrier_eV": "The Fermi level less the substrate's valence edge.", "work_of_separation_J_per_m2": "The energy to part the interface into two relaxed slabs, with the film still strained.", "shortest_distance_across_A": "The shortest distance between an atom of the substrate and one of the film.", "interface_dipole_eV": "How far joining raises the film's levels against the substrate's, from where a common vacuum level puts them."}, "search": ["the learned potential PET-MAD, with D3's dispersion, relaxed 32 placings of 2 pairs of endings, and has a work of separation of 0.50 J/m² for this one", "SrN₂O₆ ends, before relaxing and in one cell of its face, in O₄, N₂ at 0.5 Å, Sr₂O₂ at 1.7 Å, O₂ at 1.9 Å", "CuAu₃ ends, before relaxing and in one cell of its face, in CuAu, Au₂ at 2.0 Å"], "other_endings": ["in the same DFT with CuAu₃ ending in Au₂, CuAu at 2.0 Å, which ranks 0.12 J/m² behind: electron barrier 0.95 eV, hole barrier 4.83 eV, dipole +0.30 eV and work of separation 0.30 J/m², with a bare work function of 5.11 eV for CuAu₃ and Au–O nearest across (its joined cell's furthest atom, of Au, moved 0.49 Å)"], "bonding": "shortest distance across 2.07 Å (Cu–O, the film's atom first); contacts within 1.17 times their covalent radii and 0.7 Å of both atoms' shortest: Cu–O 5.1 per nm² at 2.07–2.19 Å", "structure": {"cell_A": [[7.684, 0.0, 0.0], [0.0, 7.684, 0.0], [0.0, 0.0, 46.08]], "symbols": "O O O O N N O O Sr Sr O O N N O O O O O O O O N N O O Sr Sr O O N N O O O O O O O O N N O O Sr Sr O O N N O O O O O O O O N N O O Sr Sr O O N N O O O O O O O O N N O O Sr Sr O O N N O O O O Au Au Cu Au Au Au Cu Au Au Au Cu Au Au Au Cu Au Au Au Cu Au Au Au Cu Au Au Au Cu Au Au Au Cu Au Au Au Cu Au Au Au Cu Au Au Au Cu Au Au Au Cu Au", "substrate_atoms": 90, "positions_from_the_learned_potential_A": [[5.63, 3.28, 7.1], [5.9, 7.11, 7.1], [7.39, 2.01, 7.33], [4.14, 5.86, 7.34], [5.25, 6.26, 7.71], [6.28, 2.42, 7.71], [5.74, 5.78, 8.79], [5.78, 1.94, 8.79], [7.62, 0.01, 9.03], [3.91, 3.85, 9.04], [2.25, 1.55, 9.01], [1.59, 5.4, 9.02], [2.69, 1.15, 10.11], [1.15, 4.99, 10.12], [0.22, 5.59, 10.68], [3.62, 1.75, 10.68], [1.66, 3.98, 10.66], [2.17, 0.14, 10.66], [5.99, 0.17, 11.14], [5.53, 4.0, 11.15], [4.03, 5.57, 11.19], [7.5, 1.72, 11.19], [5.05, 5.03, 11.68], [6.48, 1.19, 11.68], [5.59, 5.52, 12.7], [5.94, 1.68, 12.7], [0.0, 3.84, 12.87], [3.84, 0.0, 12.87], [2.1, 2.17, 13.04], [1.74, 6.01, 13.04], [2.65, 2.65, 14.06], [1.2, 6.49, 14.06], [3.67, 2.1, 14.54], [0.17, 5.94, 14.54], [1.68, 7.52, 14.61], [2.17, 3.67, 14.61], [6.01, 3.67, 14.96], [5.52, 7.52, 14.96], [7.52, 2.1, 15.03], [4.01, 5.94, 15.03], [5.04, 6.49, 15.51], [6.49, 2.65, 15.51], [5.59, 6.01, 16.54], [5.94, 2.17, 16.54], [0.0, 0.0, 16.71], [3.84, 3.84, 16.71], [2.1, 1.68, 16.88], [1.74, 5.52, 16.88], [2.65, 1.2, 17.9], [1.2, 5.04, 17.9], [0.17, 5.59, 18.38], [3.67, 1.74, 18.38], [1.68, 4.01, 18.45], [2.17, 0.17, 18.45], [6.01, 0.17, 18.81], [5.52, 4.01, 18.81], [4.01, 5.59, 18.88], [7.52, 1.74, 18.88], [5.04, 5.04, 19.36], [6.49, 1.2, 19.36], [5.59, 5.52, 20.38], [5.94, 1.68, 20.38], [0.0, 3.84, 20.55], [3.84, 0.0, 20.55], [2.09, 2.19, 20.8], [1.72, 5.96, 20.8], [2.65, 2.66, 21.81], [1.21, 6.44, 21.83], [3.72, 2.15, 22.22], [0.22, 5.88, 22.36], [1.67, 7.49, 22.33], [2.14, 3.63, 22.43], [6.12, 3.66, 22.84], [5.45, 7.5, 22.82], [7.51, 2.01, 22.82], [4.05, 5.86, 22.78], [4.97, 6.47, 23.34], [6.59, 2.64, 23.37], [5.43, 6.06, 24.44], [6.12, 2.24, 24.48], [7.64, 7.61, 24.38], [3.92, 3.76, 24.34], [2.23, 1.43, 24.5], [1.95, 5.85, 24.81], [2.39, 1.36, 25.72], [1.29, 5.07, 25.54], [0.23, 5.49, 26.09], [3.46, 1.79, 26.23], [1.68, 3.91, 25.72], [1.47, 0.89, 26.45], [6.55, 5.38, 38.98], [4.63, 3.46, 38.98], [4.63, 5.39, 36.9], [6.55, 3.46, 36.87], [6.55, 5.39, 34.76], [4.63, 3.46, 34.77], [4.66, 5.39, 32.66], [6.55, 3.46, 32.56], [6.38, 5.5, 30.53], [4.64, 3.14, 30.49], [5.1, 4.87, 28.34], [6.29, 2.61, 28.15], [2.71, 5.38, 38.98], [0.79, 3.46, 38.98], [0.79, 5.39, 36.9], [2.71, 3.46, 36.87], [2.71, 5.39, 34.76], [0.79, 3.46, 34.77], [0.79, 5.36, 32.61], [2.71, 3.43, 32.61], [2.83, 5.47, 30.73], [0.7, 3.7, 30.35], [7.58, 4.88, 28.1], [2.69, 3.9, 28.43], [6.55, 1.54, 38.98], [4.63, 7.3, 38.98], [4.63, 1.54, 36.9], [6.55, 7.31, 36.87], [6.55, 1.54, 34.76], [4.63, 7.31, 34.77], [4.65, 1.57, 32.75], [6.63, 7.27, 32.65], [7.03, 1.33, 30.56], [4.61, 7.66, 30.68], [3.91, 1.54, 28.36], [6.04, 7.43, 28.22], [2.71, 1.54, 38.98], [0.79, 7.3, 38.98], [0.79, 1.54, 36.9], [2.71, 7.31, 36.87], [2.71, 1.54, 34.76], [0.79, 7.31, 34.77], [0.78, 1.58, 32.76], [2.63, 7.35, 32.67], [2.31, 1.45, 30.53], [0.86, 6.94, 29.36], [1.03, 1.75, 28.31], [3.35, 6.69, 28.23]], "relaxed_positions_A": [[5.63, 3.28, 7.1], [5.9, 7.11, 7.1], [7.39, 2.01, 7.33], [4.14, 5.86, 7.34], [5.25, 6.26, 7.71], [6.28, 2.42, 7.71], [5.74, 5.78, 8.79], [5.78, 1.94, 8.79], [7.62, 0.01, 9.03], [3.91, 3.85, 9.04], [2.25, 1.55, 9.01], [1.59, 5.4, 9.02], [2.69, 1.15, 10.11], [1.15, 4.99, 10.12], [0.22, 5.59, 10.68], [3.62, 1.75, 10.68], [1.66, 3.98, 10.66], [2.17, 0.14, 10.66], [5.99, 0.17, 11.14], [5.53, 4.0, 11.15], [4.03, 5.57, 11.19], [7.5, 1.72, 11.19], [5.05, 5.03, 11.68], [6.48, 1.19, 11.68], [5.59, 5.52, 12.7], [5.94, 1.68, 12.7], [0.0, 3.84, 12.87], [3.84, 0.0, 12.87], [2.1, 2.17, 13.04], [1.74, 6.01, 13.04], [2.65, 2.65, 14.06], [1.2, 6.49, 14.06], [3.67, 2.1, 14.54], [0.17, 5.94, 14.54], [1.68, 7.52, 14.61], [2.17, 3.67, 14.61], [6.01, 3.67, 14.96], [5.52, 7.52, 14.96], [7.52, 2.1, 15.03], [4.01, 5.94, 15.03], [5.04, 6.49, 15.51], [6.49, 2.65, 15.51], [5.59, 6.01, 16.54], [5.94, 2.17, 16.54], [0.0, 0.0, 16.71], [3.84, 3.84, 16.71], [2.1, 1.68, 16.88], [1.74, 5.52, 16.88], [2.65, 1.2, 17.9], [1.2, 5.04, 17.9], [0.17, 5.59, 18.38], [3.67, 1.74, 18.38], [1.68, 4.01, 18.45], [2.17, 0.17, 18.45], [6.01, 0.17, 18.81], [5.52, 4.01, 18.81], [4.01, 5.59, 18.88], [7.52, 1.74, 18.88], [5.04, 5.04, 19.36], [6.49, 1.2, 19.36], [5.59, 5.52, 20.38], [5.94, 1.68, 20.38], [0.0, 3.84, 20.55], [3.84, 0.0, 20.55], [2.12, 2.24, 20.76], [1.72, 5.93, 20.7], [2.71, 2.73, 21.75], [1.17, 6.46, 21.69], [3.8, 2.23, 22.12], [0.19, 5.89, 22.24], [1.58, 7.55, 22.14], [2.21, 3.69, 22.36], [6.13, 3.76, 22.8], [5.47, 7.57, 22.7], [7.53, 2.11, 22.75], [4.01, 5.97, 22.69], [4.95, 6.57, 23.25], [6.59, 2.71, 23.31], [5.39, 6.17, 24.35], [6.09, 2.26, 24.38], [7.63, 7.65, 24.34], [3.95, 3.89, 24.4], [2.31, 1.22, 24.2], [1.94, 5.82, 24.68], [2.42, 1.33, 25.43], [1.17, 4.96, 25.19], [0.08, 5.35, 25.71], [3.49, 1.77, 25.94], [1.5, 3.76, 25.24], [1.44, 1.01, 26.17], [6.52, 5.35, 38.62], [4.6, 3.43, 38.61], [4.6, 5.36, 36.53], [6.52, 3.43, 36.5], [6.52, 5.36, 34.4], [4.6, 3.43, 34.4], [4.61, 5.34, 32.23], [6.5, 3.41, 32.19], [6.51, 5.47, 30.16], [4.61, 3.2, 30.1], [5.15, 4.87, 27.95], [6.25, 2.6, 27.81], [2.68, 5.35, 38.62], [0.76, 3.43, 38.61], [0.75, 5.36, 36.53], [2.68, 3.43, 36.5], [2.68, 5.36, 34.4], [0.76, 3.43, 34.4], [0.75, 5.29, 32.31], [2.72, 3.39, 32.23], [2.61, 5.48, 30.37], [0.72, 3.53, 30.03], [7.67, 4.8, 27.83], [2.71, 3.93, 28.05], [6.52, 1.51, 38.62], [4.6, 7.27, 38.61], [4.6, 1.51, 36.53], [6.52, 7.28, 36.5], [6.52, 1.51, 34.4], [4.6, 7.28, 34.4], [4.63, 1.52, 32.34], [6.58, 7.24, 32.3], [6.92, 1.26, 30.18], [4.58, 7.46, 30.32], [3.88, 1.54, 28.04], [5.99, 7.43, 27.85], [2.68, 1.51, 38.62], [0.76, 7.27, 38.61], [0.75, 1.51, 36.53], [2.68, 7.28, 36.5], [2.68, 1.51, 34.4], [0.76, 7.28, 34.4], [0.75, 1.56, 32.35], [2.62, 7.32, 32.34], [2.37, 1.36, 30.17], [0.83, 7.02, 28.87], [1.04, 1.86, 28.01], [3.34, 6.65, 27.86]], "largest_force_eV_per_A": 0.177}, "notes_on_the_results": {"warnings": ["The joined cell has rearranged, moving an atom of Au in CuAu₃ by 1.3 Å, and another search could end elsewhere.", "Alone, the slab of CuAu₃ has rearranged, moving an atom of Au by 1.5 Å, much as in the joined cell. Its bare levels are that slab's, and the work is measured against it."]}, "run_times": ["structure search with the learned potential PET-MAD and D3 (138 atoms): 465 s on 16 vCPUs (AMD EPYC).", "r²SCAN+rVV10 potentials and edges of a bulk crystal in our DFT code (36 atoms): 6 s on 16 vCPUs (AMD EPYC).", "HSE06 band edges of a bulk crystal in our DFT code (36 atoms): 16 s on 60 vCPUs (AMD EPYC).", "r²SCAN+rVV10 relaxation of a slab in our DFT code, 6 runs (48 to 138 atoms): 66 to 949 s each on 16 vCPUs (AMD EPYC, Intel Xeon).", "r²SCAN+rVV10 single point of a slab in our DFT code, 5 runs (48 to 138 atoms): 55 to 722 s each on 16 vCPUs (AMD EPYC, Intel Xeon)."]}